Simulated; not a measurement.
{"material": "Fd-3m ZnAl₂O₄(110) on Cmc2₁ ZrGeTe₄(010)", "family": "junctions of semiconductors and insulators", "design": {"substrate": "ZrGeTe4", "film": "ZnAl2O4", "fit": 1}, "method": "One abrupt interface between two stoichiometric slabs in vacuum, at 0 K, with the film strained to the substrate. Indices are on the axes of each space group's standard setting. Each crystal was relaxed beforehand in r²SCAN+rVV10 in VASP. The learned potential PET-MAD ranked its faces and endings, and with D3 chose the arrangement, and but for magnetic metals and some other magnets set the film's thinning and inner displacements and each slab's far face, which DFT holds as they are. r²SCAN+rVV10 in our DFT code (PAW, 480 eV, dipole correction) relaxed up to 6 Å on each side of the interface, and the same atoms of each slab alone, for up to three pairs of endings. The values are those of the pair with the highest work of separation less the cost of its two cuts, which is the potential's less what the bare slabs gain in DFT. Band edges are those of the unstrained bulk crystals in HSE06, plus any spin–orbit shift from r²SCAN in VASP, lined up by the atoms' potentials in each slab's middle, and followed to the interface along any field there.", "check_against_measurements": {"summary": "The valence offsets were compared with published measurements on 103 pairs, whatever face was measured, and the conduction offsets on 40, many of them derived from measured gaps. They were 0.91 and 0.93 eV off (root mean square). Half of the valence offsets were within 0.38 eV, but 19 missed by over 1 eV, and the worst by 3.9 eV. Sorted afterwards, those with a face that is said to be made neutral by a partly filled plane, or with a warning of a field, did no better than predicting no change, and those with a gap of over 6 eV were about 1.2 eV off. The work and the dipole are unchecked. About a fifth of the library was added after this comparison: most of its magnets, ordered alloys and semimetals, every crystal of over 24 atoms, and those with Pr, Nd or a noble gas.", "properties": {"valence offset": {"bar": "missed, with a mean error in a change of 0.92 eV, against a bar of 0.35 and 1.76 for predicting no change", "least_change_taken_as_resolved": "0.95 eV"}, "conduction offset": {"bar": "missed, with a mean error in a change of 0.70 eV, against a bar of 0.35 and 1.42 for predicting no change", "least_change_taken_as_resolved": "0.95 eV"}}}, "known_limit": "Our DFT code often warns that a k-mesh, which is shifted off Γ, lacks the crystal's symmetry. For 107 bulk crystals with that warning, the HSE06 gaps were within 0.1 eV of VASP's. Its effect on the slabs is untested.", "warnings": ["Spin–orbit coupling may close or invert ZrGeTe₄'s gap, which these edges don't allow for, so they may be out by a few tenths of an eV.", "Nothing tests how far the two crystals would react in time, or whether this interface could be grown. Other faces, endings or oxygen contents can give very different values."], "caution": "Some of these results are doubtful; see the notes after them.", "substrate": {"formula": "ZrGeTe4", "space_group": "Cmc2_1", "lattice_lengths_A": [3.995, 16.255, 11.091], "face": "(010)", "cells_in_the_ending": 1, "outer_planes_before_relaxing": "Te, Te at 1.3 Å, Te at 1.7 Å, Zr at 2.2 Å", "on_the_relaxed_bare_face": "each element's outermost atom lies at a depth of 0.0 Å for Te, 2.2 Å for Zr and 3.4 Å for Ge", "hse06_gap_eV": 0.64, "r2scan_rvv10_gap_without_spin_orbit_coupling_eV": 0.45, "spin_orbit_coupling_included": true, "bare_ionisation_energy_eV": 4.75, "bare_electron_affinity_eV": 4.12}, "film": {"formula": "ZnAl2O4", "space_group": "Fd-3m", "lattice_lengths_A": [8.061, 8.061, 8.061], "face": "(110)", "cells_in_the_ending": 1, "outer_planes_before_relaxing": "AlO, O at 0.3 Å, Zn₂Al₂O₄ at 1.6 Å, Al₂O₂ at 2.9 Å (the cut goes through a plane of Al₂O₂, and leaves it partly filled, with AlO)", "on_the_relaxed_bare_face": "each element's outermost atom lies at a depth of 0.0 Å for O, 0.6 Å for Al and 1.3 Å for Zn", "note": "The lattice lengths are the unstrained crystal's, and the bare levels the strained film's.", "hse06_gap_eV": 6.04, "r2scan_rvv10_gap_without_spin_orbit_coupling_eV": 4.76, "spin_orbit_coupling_included": true, "bare_ionisation_energy_eV": 8.14, "bare_electron_affinity_eV": 2.1}, "fit": "2 cells of ZnAl₂O₄(110) on 2 of ZrGeTe₄(010), with [001] along [100], in 88.6 Å² and 268 atoms; the film is strained by −0.9% and −2.7% in the plane and +1.1% along its normal", "values": {"valence_offset_eV": -2.82, "conduction_offset_eV": 2.58, "work_of_separation_J_per_m2": 0.53, "shortest_distance_across_A": 2.28, "interface_dipole_eV": 0.57, "alignment": "straddling (type I), with the lower conduction edge in ZrGeTe₄ and the higher valence edge in ZrGeTe₄"}, "standard_errors": {}, "definitions": {"valence_offset_eV": "The film's valence edge less the substrate's.", "conduction_offset_eV": "The film's conduction edge less the substrate's.", "work_of_separation_J_per_m2": "The energy to part the interface into two relaxed slabs, with the film still strained.", "shortest_distance_across_A": "The shortest distance between an atom of the substrate and one of the film.", "interface_dipole_eV": "How far joining raises the film's levels against the substrate's, from where a common vacuum level puts them."}, "search": ["the learned potential PET-MAD, with D3's dispersion, relaxed 32 placings, and has a work of separation of 0.56 J/m² for this one", "ZrGeTe₄ ends, before relaxing and in one cell of its face, in Te, Te at 1.3 Å, Te at 1.7 Å, Zr at 2.2 Å", "ZnAl₂O₄ ends, before relaxing and in one cell of its face, in AlO, O at 0.3 Å, Zn₂Al₂O₄ at 1.6 Å, Al₂O₂ at 2.9 Å (the cut goes through a plane of Al₂O₂, and leaves it partly filled, with AlO)"], "other_endings": [], "bonding": "shortest distance across 2.28 Å (O–Te, the film's atom first); contacts within 1.17 times their covalent radii and 0.7 Å of both atoms' shortest: O–Te 1.1 per nm² at 2.28 Å, Zn–Te 1.1 per nm² at 2.69 Å, Al–Te 2.3 per nm² at 2.99–3.00 Å", "structure": {"cell_A": [[7.99, 0.0, 0.0], [0.0, 11.091, 0.0], [0.0, 0.0, 60.48]], "symbols": "Te Te Te Zr Te Ge Ge Te Zr Te Te Te Te Te Te Zr Te Ge Ge Te Zr Te Te Te Te Te Te Zr Te Ge Ge Te Zr Te Te Te Te Te Te Zr Te Ge Ge Te Zr Te Te Te Te Te Te Zr Te Ge Ge Te Zr Te Te Te Te Te Te Zr Te Ge Ge Te Zr Te Te Te O Al O Zn Zn Al Al O O O O O O Al Al O O Zn Zn Al Al O O O O O O Al Al O O Zn Zn Al Al O O O O O O Al Al O O Zn Zn Al Al O O O O O O Al Al O O Zn Zn Al Al O O O O O O Al Al O O Zn Zn Al Al O O O O O O Al Al O O Zn Zn Al Al O O O O O Al O O Al O Zn Zn Al Al O O O O O O Al Al O O Zn Zn Al Al O O O O O O Al Al O O Zn Zn Al Al O O O O O O Al Al O O Zn Zn Al Al O O O O O O Al Al O O Zn Zn Al Al O O O O O O Al Al O O Zn Zn Al Al O O O O O O Al Al O O Zn Zn Al Al O O O O O Al O", "substrate_atoms": 72, "positions_from_the_learned_potential_A": [[4.0, 10.73, 7.62], [4.0, 2.08, 8.85], [1.99, 8.04, 9.21], [2.0, 0.02, 9.74], [2.0, 4.7, 10.86], [3.99, 7.69, 10.97], [2.0, 2.13, 11.65], [4.0, 10.26, 11.77], [4.0, 5.55, 12.88], [4.0, 2.52, 13.4], [2.0, 7.61, 13.73], [2.0, 5.22, 15.06], [2.0, 10.76, 15.66], [2.0, 2.07, 16.99], [0.0, 8.07, 17.32], [4.0, 0.01, 17.84], [0.0, 4.7, 18.97], [2.0, 7.66, 19.07], [0.0, 2.12, 19.78], [2.0, 10.24, 19.87], [2.0, 5.55, 21.01], [2.0, 2.52, 21.53], [4.0, 7.61, 21.86], [4.0, 5.22, 23.19], [4.0, 10.76, 23.78], [4.0, 2.07, 25.12], [2.0, 8.07, 25.45], [2.0, 0.0, 25.94], [2.0, 4.69, 27.09], [4.01, 7.68, 27.2], [1.94, 2.12, 27.88], [3.99, 10.25, 27.97], [4.03, 5.56, 29.1], [3.98, 2.5, 29.62], [1.98, 7.65, 29.77], [2.03, 5.33, 31.22], [0.01, 10.73, 7.62], [0.0, 2.08, 8.85], [5.99, 8.04, 9.21], [5.99, 0.02, 9.74], [5.99, 4.7, 10.86], [7.99, 7.69, 10.97], [5.99, 2.13, 11.65], [0.0, 10.26, 11.77], [7.99, 5.55, 12.88], [7.99, 2.52, 13.4], [5.99, 7.61, 13.73], [5.99, 5.22, 15.06], [5.99, 10.76, 15.66], [5.99, 2.07, 16.99], [4.0, 8.07, 17.32], [7.99, 0.01, 17.84], [4.0, 4.7, 18.97], [5.99, 7.66, 19.07], [4.0, 2.12, 19.78], [5.99, 10.24, 19.87], [5.99, 5.55, 21.01], [5.99, 2.52, 21.53], [7.99, 7.61, 21.86], [7.99, 5.22, 23.19], [7.99, 10.76, 23.78], [7.99, 2.07, 25.12], [5.99, 8.07, 25.45], [5.99, 11.09, 25.95], [6.01, 4.66, 27.08], [7.98, 7.68, 27.19], [6.05, 2.1, 27.92], [0.01, 10.25, 27.97], [7.97, 5.55, 29.11], [0.03, 2.48, 29.69], [5.95, 7.63, 29.9], [6.05, 5.13, 31.3], [5.82, 2.92, 52.86], [4.24, 2.9, 52.31], [2.43, 2.9, 52.36], [7.18, 2.9, 51.54], [5.22, 0.12, 50.97], [2.13, 1.64, 51.01], [2.13, 4.16, 51.0], [4.06, 4.2, 51.07], [0.38, 4.35, 51.06], [4.07, 1.59, 51.07], [0.38, 1.45, 51.07], [2.41, 2.9, 49.72], [2.16, 0.13, 49.97], [0.21, 0.13, 49.82], [4.27, 2.9, 49.59], [6.11, 2.9, 49.55], [6.36, 0.13, 49.53], [3.17, 0.13, 48.26], [1.22, 2.9, 48.19], [6.28, 4.27, 48.26], [6.28, 1.53, 48.26], [0.16, 1.34, 48.25], [4.36, 1.64, 48.22], [0.15, 4.45, 48.25], [4.36, 4.16, 48.22], [6.37, 0.13, 46.98], [6.14, 2.9, 46.98], [4.26, 2.9, 46.81], [0.26, 0.12, 46.81], [2.14, 0.12, 46.64], [2.37, 2.9, 46.64], [7.2, 2.9, 45.37], [5.3, 0.12, 45.37], [2.26, 1.51, 45.37], [2.26, 4.28, 45.37], [4.15, 4.13, 45.37], [0.37, 4.44, 45.37], [4.16, 1.65, 45.37], [0.36, 1.37, 45.37], [2.37, 2.9, 44.09], [2.14, 0.12, 44.1], [0.26, 0.13, 43.93], [4.26, 2.9, 43.93], [6.14, 2.9, 43.76], [6.37, 0.13, 43.76], [3.21, 0.13, 42.49], [1.31, 2.89, 42.49], [6.25, 4.28, 42.49], [6.25, 1.51, 42.49], [0.15, 1.36, 42.48], [4.36, 1.66, 42.48], [0.16, 4.42, 42.49], [4.35, 4.14, 42.48], [6.37, 0.13, 41.21], [6.14, 2.9, 41.21], [4.26, 2.9, 41.04], [0.26, 0.12, 41.04], [2.14, 0.12, 40.88], [2.37, 2.9, 40.88], [7.2, 2.9, 39.6], [5.3, 0.12, 39.6], [2.26, 1.51, 39.6], [2.26, 4.28, 39.6], [4.15, 4.13, 39.6], [0.37, 4.44, 39.6], [4.16, 1.65, 39.6], [0.36, 1.37, 39.6], [2.37, 2.9, 38.33], [2.14, 0.12, 38.33], [0.26, 0.13, 38.16], [4.26, 2.9, 38.16], [6.14, 2.9, 37.99], [6.37, 0.13, 37.99], [3.21, 0.13, 36.73], [1.23, 2.9, 36.78], [6.27, 4.29, 36.71], [6.26, 1.51, 36.72], [0.14, 1.36, 36.73], [4.37, 1.65, 36.74], [0.16, 4.46, 36.71], [4.36, 4.16, 36.73], [6.34, 0.13, 35.42], [6.13, 2.9, 35.42], [4.29, 2.89, 35.35], [0.2, 0.16, 35.21], [2.13, 0.18, 35.1], [2.44, 2.89, 35.24], [7.2, 2.89, 33.67], [5.42, 11.03, 33.74], [2.15, 1.61, 33.99], [2.17, 4.18, 33.97], [4.1, 4.15, 33.88], [0.4, 4.36, 33.93], [4.14, 1.51, 33.81], [0.39, 1.44, 33.91], [2.4, 2.86, 32.63], [4.22, 2.83, 32.6], [5.91, 3.02, 32.17], [5.82, 8.46, 52.86], [4.24, 8.45, 52.31], [2.43, 8.45, 52.36], [7.18, 8.45, 51.54], [5.22, 5.67, 50.97], [2.13, 7.18, 51.01], [2.13, 9.71, 51.0], [4.06, 9.75, 51.07], [0.38, 9.89, 51.06], [4.07, 7.14, 51.07], [0.38, 7.0, 51.07], [2.41, 8.44, 49.72], [2.16, 5.67, 49.97], [0.21, 5.67, 49.82], [4.27, 8.44, 49.59], [6.11, 8.44, 49.55], [6.36, 5.67, 49.53], [3.17, 5.67, 48.26], [1.22, 8.44, 48.19], [6.28, 9.82, 48.26], [6.28, 7.07, 48.26], [0.16, 6.89, 48.25], [4.36, 7.18, 48.22], [0.15, 10.0, 48.25], [4.36, 9.71, 48.22], [6.37, 5.67, 46.98], [6.14, 8.44, 46.98], [4.26, 8.44, 46.81], [0.26, 5.67, 46.81], [2.14, 5.67, 46.64], [2.37, 8.45, 46.64], [7.2, 8.45, 45.37], [5.3, 5.67, 45.37], [2.26, 7.06, 45.37], [2.26, 9.83, 45.37], [4.15, 9.68, 45.37], [0.37, 9.98, 45.37], [4.16, 7.2, 45.37], [0.36, 6.92, 45.37], [2.37, 8.45, 44.09], [2.14, 5.67, 44.1], [0.26, 5.67, 43.93], [4.26, 8.44, 43.93], [6.14, 8.44, 43.76], [6.37, 5.67, 43.76], [3.21, 5.68, 42.49], [1.31, 8.44, 42.49], [6.25, 9.83, 42.49], [6.25, 7.06, 42.49], [0.15, 6.91, 42.48], [4.36, 7.21, 42.48], [0.16, 9.97, 42.49], [4.35, 9.69, 42.48], [6.37, 5.67, 41.21], [6.14, 8.44, 41.21], [4.26, 8.44, 41.04], [0.26, 5.67, 41.04], [2.14, 5.67, 40.88], [2.37, 8.45, 40.88], [7.2, 8.45, 39.6], [5.3, 5.67, 39.6], [2.26, 7.06, 39.6], [2.26, 9.83, 39.6], [4.15, 9.68, 39.6], [0.37, 9.98, 39.6], [4.16, 7.2, 39.6], [0.36, 6.92, 39.6], [2.37, 8.45, 38.33], [2.14, 5.67, 38.33], [0.26, 5.67, 38.16], [4.26, 8.44, 38.16], [6.14, 8.44, 37.99], [6.37, 5.67, 37.99], [3.17, 5.67, 36.7], [1.2, 8.44, 36.81], [6.26, 9.83, 36.72], [6.26, 7.06, 36.71], [0.14, 6.89, 36.7], [4.36, 7.17, 36.75], [0.14, 10.0, 36.74], [4.36, 9.69, 36.8], [6.34, 5.67, 35.4], [6.11, 8.45, 35.43], [4.24, 8.45, 35.42], [0.21, 5.71, 35.14], [2.19, 5.71, 34.96], [2.38, 8.35, 35.28], [7.18, 8.53, 33.64], [5.29, 5.68, 33.82], [2.14, 7.19, 33.87], [2.13, 9.74, 34.12], [3.97, 9.8, 34.15], [0.41, 9.93, 33.99], [4.17, 7.23, 33.79], [0.36, 7.02, 33.85], [2.44, 8.6, 32.65], [4.25, 8.7, 32.76], [5.82, 9.44, 32.5]], "relaxed_positions_A": [[4.0, 10.73, 7.62], [4.0, 2.08, 8.85], [1.99, 8.04, 9.21], [2.0, 0.02, 9.74], [2.0, 4.7, 10.86], [3.99, 7.69, 10.97], [2.0, 2.13, 11.65], [4.0, 10.26, 11.77], [4.0, 5.55, 12.88], [4.0, 2.52, 13.4], [2.0, 7.61, 13.73], [2.0, 5.22, 15.06], [2.0, 10.76, 15.66], [2.0, 2.07, 16.99], [0.0, 8.07, 17.32], [4.0, 0.01, 17.84], [0.0, 4.7, 18.97], [2.0, 7.66, 19.07], [0.0, 2.12, 19.78], [2.0, 10.24, 19.87], [2.0, 5.55, 21.01], [2.0, 2.52, 21.53], [4.0, 7.61, 21.86], [4.0, 5.22, 23.19], [4.0, 10.76, 23.78], [4.0, 2.07, 25.12], [2.0, 8.07, 25.45], [2.0, 0.0, 25.96], [2.01, 4.68, 27.09], [4.01, 7.66, 27.19], [1.95, 2.12, 27.91], [3.99, 10.24, 27.99], [4.02, 5.56, 29.11], [3.99, 2.5, 29.65], [1.97, 7.65, 29.78], [2.01, 5.35, 31.24], [0.01, 10.73, 7.62], [0.0, 2.08, 8.85], [5.99, 8.04, 9.21], [5.99, 0.02, 9.74], [5.99, 4.7, 10.86], [7.99, 7.69, 10.97], [5.99, 2.13, 11.65], [0.0, 10.26, 11.77], [7.99, 5.55, 12.88], [7.99, 2.52, 13.4], [5.99, 7.61, 13.73], [5.99, 5.22, 15.06], [5.99, 10.76, 15.66], [5.99, 2.07, 16.99], [4.0, 8.07, 17.32], [7.99, 0.01, 17.84], [4.0, 4.7, 18.97], [5.99, 7.66, 19.07], [4.0, 2.12, 19.78], [5.99, 10.24, 19.87], [5.99, 5.55, 21.01], [5.99, 2.52, 21.53], [7.99, 7.61, 21.86], [7.99, 5.22, 23.19], [7.99, 10.76, 23.78], [7.99, 2.07, 25.12], [5.99, 8.07, 25.45], [5.99, 11.09, 25.97], [6.0, 4.66, 27.09], [7.98, 7.66, 27.19], [6.05, 2.1, 27.94], [0.01, 10.24, 27.98], [7.98, 5.54, 29.1], [0.02, 2.48, 29.73], [5.98, 7.64, 29.88], [6.05, 5.14, 31.32], [5.82, 2.92, 52.89], [4.24, 2.9, 52.33], [2.43, 2.9, 52.38], [7.18, 2.9, 51.57], [5.22, 0.12, 50.99], [2.13, 1.64, 51.03], [2.13, 4.16, 51.02], [4.06, 4.2, 51.09], [0.38, 4.35, 51.09], [4.07, 1.59, 51.1], [0.38, 1.45, 51.09], [2.41, 2.9, 49.74], [2.16, 0.13, 49.99], [0.21, 0.13, 49.84], [4.27, 2.9, 49.61], [6.11, 2.9, 49.57], [6.36, 0.13, 49.55], [3.17, 0.13, 48.28], [1.22, 2.9, 48.21], [6.28, 4.27, 48.28], [6.28, 1.53, 48.28], [0.16, 1.34, 48.27], [4.36, 1.63, 48.24], [0.15, 4.45, 48.27], [4.36, 4.16, 48.24], [6.37, 0.13, 47.0], [6.14, 2.9, 47.0], [4.26, 2.9, 46.83], [0.26, 0.12, 46.83], [2.14, 0.12, 46.66], [2.37, 2.9, 46.66], [7.2, 2.9, 45.39], [5.3, 0.12, 45.39], [2.26, 1.51, 45.39], [2.26, 4.28, 45.39], [4.15, 4.13, 45.39], [0.37, 4.44, 45.39], [4.16, 1.65, 45.39], [0.36, 1.37, 45.39], [2.37, 2.9, 44.12], [2.14, 0.12, 44.12], [0.26, 0.13, 43.95], [4.26, 2.9, 43.95], [6.14, 2.9, 43.78], [6.37, 0.13, 43.78], [3.21, 0.13, 42.51], [1.31, 2.89, 42.51], [6.25, 4.28, 42.51], [6.25, 1.51, 42.51], [0.15, 1.36, 42.51], [4.36, 1.66, 42.51], [0.16, 4.42, 42.51], [4.35, 4.14, 42.51], [6.37, 0.13, 41.23], [6.14, 2.9, 41.23], [4.26, 2.9, 41.07], [0.26, 0.12, 41.07], [2.14, 0.12, 40.9], [2.37, 2.9, 40.9], [7.2, 2.9, 39.62], [5.3, 0.12, 39.63], [2.26, 1.51, 39.62], [2.26, 4.28, 39.62], [4.15, 4.13, 39.62], [0.37, 4.44, 39.62], [4.16, 1.65, 39.62], [0.36, 1.37, 39.62], [2.37, 2.9, 38.35], [2.14, 0.12, 38.35], [0.26, 0.13, 38.18], [4.26, 2.9, 38.18], [6.14, 2.9, 38.02], [6.37, 0.13, 38.02], [3.21, 0.13, 36.74], [1.24, 2.9, 36.8], [6.27, 4.28, 36.73], [6.26, 1.51, 36.73], [0.14, 1.36, 36.75], [4.37, 1.65, 36.76], [0.16, 4.46, 36.73], [4.36, 4.15, 36.75], [6.33, 0.13, 35.44], [6.14, 2.9, 35.43], [4.29, 2.88, 35.36], [0.2, 0.16, 35.22], [2.13, 0.18, 35.12], [2.43, 2.89, 35.25], [7.19, 2.9, 33.68], [5.43, 11.03, 33.74], [2.15, 1.61, 33.99], [2.17, 4.18, 33.99], [4.1, 4.15, 33.91], [0.4, 4.36, 33.95], [4.15, 1.51, 33.83], [0.39, 1.44, 33.92], [2.4, 2.87, 32.64], [4.23, 2.83, 32.62], [5.91, 3.04, 32.18], [5.82, 8.46, 52.89], [4.24, 8.45, 52.33], [2.43, 8.45, 52.38], [7.18, 8.45, 51.57], [5.22, 5.67, 50.99], [2.13, 7.18, 51.03], [2.13, 9.71, 51.02], [4.06, 9.75, 51.09], [0.38, 9.89, 51.09], [4.07, 7.14, 51.1], [0.38, 7.0, 51.09], [2.41, 8.44, 49.74], [2.16, 5.67, 49.99], [0.21, 5.67, 49.84], [4.27, 8.44, 49.61], [6.11, 8.44, 49.57], [6.36, 5.67, 49.55], [3.17, 5.67, 48.28], [1.22, 8.44, 48.21], [6.28, 9.82, 48.28], [6.28, 7.07, 48.28], [0.16, 6.89, 48.27], [4.36, 7.18, 48.24], [0.15, 10.0, 48.27], [4.36, 9.71, 48.24], [6.37, 5.67, 47.0], [6.14, 8.44, 47.0], [4.26, 8.44, 46.83], [0.26, 5.67, 46.83], [2.14, 5.67, 46.66], [2.37, 8.45, 46.66], [7.2, 8.45, 45.39], [5.3, 5.67, 45.39], [2.26, 7.06, 45.39], [2.26, 9.83, 45.39], [4.15, 9.68, 45.39], [0.37, 9.98, 45.39], [4.16, 7.2, 45.39], [0.36, 6.92, 45.39], [2.37, 8.45, 44.12], [2.14, 5.67, 44.12], [0.26, 5.67, 43.95], [4.26, 8.44, 43.95], [6.14, 8.44, 43.78], [6.37, 5.67, 43.78], [3.21, 5.68, 42.51], [1.31, 8.44, 42.51], [6.25, 9.83, 42.51], [6.25, 7.06, 42.51], [0.15, 6.91, 42.51], [4.36, 7.21, 42.51], [0.16, 9.97, 42.51], [4.35, 9.69, 42.51], [6.37, 5.67, 41.23], [6.14, 8.44, 41.23], [4.26, 8.44, 41.07], [0.26, 5.67, 41.07], [2.14, 5.67, 40.9], [2.37, 8.45, 40.9], [7.2, 8.45, 39.62], [5.3, 5.67, 39.63], [2.26, 7.06, 39.62], [2.26, 9.83, 39.62], [4.15, 9.68, 39.62], [0.37, 9.98, 39.62], [4.16, 7.2, 39.62], [0.36, 6.92, 39.62], [2.37, 8.45, 38.35], [2.14, 5.67, 38.35], [0.26, 5.67, 38.18], [4.26, 8.44, 38.18], [6.14, 8.44, 38.02], [6.37, 5.67, 38.02], [3.18, 5.67, 36.71], [1.21, 8.44, 36.83], [6.26, 9.83, 36.74], [6.26, 7.06, 36.73], [0.14, 6.89, 36.72], [4.36, 7.18, 36.77], [0.14, 10.0, 36.76], [4.36, 9.69, 36.81], [6.34, 5.67, 35.43], [6.11, 8.45, 35.45], [4.24, 8.45, 35.43], [0.21, 5.7, 35.16], [2.19, 5.7, 34.99], [2.38, 8.36, 35.29], [7.17, 8.53, 33.65], [5.29, 5.68, 33.84], [2.15, 7.19, 33.9], [2.13, 9.74, 34.12], [3.97, 9.81, 34.17], [0.4, 9.93, 34.0], [4.16, 7.23, 33.83], [0.36, 7.02, 33.87], [2.45, 8.6, 32.66], [4.25, 8.69, 32.78], [5.81, 9.42, 32.5]], "largest_force_eV_per_A": 0.03}, "notes_on_the_results": {"warnings": ["ZnAl₂O₄'s bare levels, and so the dipole, are those of its partly filled plane, and may be far from a real surface's. So may the line-up, where the crystals hardly bond."]}, "run_times": ["structure search with the learned potential PET-MAD and D3 (268 atoms): 862 s on 16 vCPUs (AMD EPYC).", "r²SCAN+rVV10 potentials and edges of a bulk crystal in our DFT code, 2 runs (12 to 14 atoms): 7 to 12 s each on 16 vCPUs (AMD EPYC).", "HSE06 band edges of a bulk crystal in our DFT code, 2 runs (12 to 14 atoms): 9 to 29 s each on 16 vCPUs (AMD EPYC).", "r²SCAN+rVV10 relaxation of a slab in our DFT code, 3 runs (72 to 268 atoms): 155 to 664 s each on 16 vCPUs (Intel Xeon).", "r²SCAN+rVV10 single point of a slab in our DFT code, 3 runs (72 to 268 atoms): 114 to 897 s each on 16 vCPUs (AMD EPYC, Intel Xeon)."]}